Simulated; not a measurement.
{"film": "amorphous In–Y oxide (In:Y = 5:1)", "defect": "an oxygen vacancy", "series": "Oxygen vacancies in amorphous In–Y oxide (In:Y = 5:1), from site to site", "method": "Plane-wave PAW DFT in our DFT code, at the one k-point (¼, ¼, ¼) and at the film's own fixed lattice. r²SCAN found the structures, with the middle of a smooth cutoff at 330 eV in the searches and then at 540 eV. HSE06, DD-PBE0 and HISS are single points at those structures, at 510 eV. DD-PBE0 has 1/ε∞ = 0.248 of exact exchange, by the film's calculated ε∞, and HISS is a double range-separated hybrid. An even number of electrons was relaxed without spin, and then tested for a lower magnetic state in r²SCAN, but in the hybrids only at saddles with a narrow gap. \"HSE06, relaxed\" is no single point, but has each structure converged again in HSE06. At each charge DFT relaxed starting structures about the site, and for a full shell that stayed there a learned potential proposed more. The lowest form at the site was taken, which needn't be the lowest in the cell. Where hops were searched, it then settled, step by step, into any lower minimum that it reaches with its electrons kept, either over less than 0.2 eV or, if that minimum is no hop away, by a way no higher than its lowest hop. Values are for the settled form unless they say otherwise. A vacancy lies at that O site of the perfect film which is left over when all O are matched to those by the least movement, so it can move while trapped electrons stay on some of the same metals. An ionised one often settles at another site, and its main level then includes that move. Annealing, which wasn't done, would let an ionised one find lower sites and the glass close up further about it, and so raise its levels. Where no other start held two electrons, some moved metals or an O by 1 to 3 Å to make room for them, and how fast such a form arises is unknown. A hop moves an O or H by over 1.5 Å to another site, or changes what an H is bonded to. It keeps any trapped electrons at every minimum and saddle on its way, and in r²SCAN has a barrier back of at least 0.15 eV. Its barrier is r²SCAN's highest saddle over the start, with no zero-point energy or correction for images. Where it has several, those within 0.1 eV of that one were tested too, and some lower ones, as where its prefactor is large. Its rate adds the waiting time over any of them that lengthens the wait by a quarter or more in some method. An untested one may still be the slowest. A rate is along that one way, and counts no time in any minimum but the start. A hop's end may fall further. A single hop may be undone, so these aren't the activation energies of diffusion. Climbing-image nudged elastic bands (NEBs) ran towards the likeliest neighbouring minima. A saddle was sought at each hump, and any that converged was relaxed down both sides, until saddles, or NEBs with no hump, joined the two ends, or a few rounds had run. The lowest hops found are given, with each sort of end in turn. Rates are from harmonic transition-state theory with quantum modes and no thermal expansion, times Skodje and Truhlar's tunnelling factor for a parabolic barrier. A prefactor is one saddle's rate divided by exp(−barrier/kT), so it includes the zero-point energy, which the barrier leaves out. Every method's rate has r²SCAN's prefactor, in which any other mode within 15 cm⁻¹ of zero counts as 15. The modes are the whole cell's, at the lower cutoff. Structures and charges are r²SCAN's. A metal counts as bonded to O and to H within 2.65 and 2.45 Å for In and 2.95 and 2.7 Å for Y. A bond to O is broken or made if it passes that by 0.15 Å on both sides. Coordinates are in Å from the O, the vacant site, the H or the middle of two H.", "film's_making": "The film is modelled by 6 cubic and periodic cells of 150 atoms, with no surface and no hydrogen of their own. They're fully oxidised (In at +3, Y at +3), so no cation dopes them, and they have no carriers. A learned potential cooled each from a melt, at 30 K/ps from 1,900 to 700 K, at no pressure. Its cations began mixed at random, and cells so small can't show whether they would separate. 2 more of this film's cells were dropped for beginning to crystallise. r²SCAN relaxed the cells to zero pressure, though a cube keeps a shear stress, mostly of 1 to 2 GPa, and aged them: it put a vacancy (neutral, and +2) or a proton at each O, or a hydride beside each metal atom, relaxed, undid that and relaxed again, and kept forms that were over 0.04 eV lower with no O–O or metal–metal bond. A wider search can still find lower ones. A sputtered or ALD film isn't made so, and its structure may differ.", "known_errors": "A random sample of defects was repeated, across some tens of amorphous oxides of In or Sn with various other cations. At the same structures, 55 r²SCAN barriers differed in VASP by 0.04 eV (root mean square; 5% of their mean). Against the RPA at the same structures, 227 barriers differed by 14% of their mean in r²SCAN, 8% in HSE06, 7% in DD-PBE0 and 18% in HISS (root mean squares). On average r²SCAN's were 7% lower, and HISS's 7% higher. The following tests are of the same methods in amorphous In–Ga–Zn oxides, and not in this film. At 34 sites r²SCAN's search was repeated with twice the effort and another seed. Of their 50 lowest barriers, 37 stayed within 0.05 eV. The rest moved by a median of 24%, and three several-fold, mostly as the defect began in another form. At the full cutoff and with opposite finite differences, 12 hops' r²SCAN prefactors moved by 0.08 of a decade (root mean square; 20%), but the harmonic approximation itself wasn't tested. Converged again in cells eight times as large, in r²SCAN at the lower cutoff, 61 barriers moved by 0.10 eV (root mean square; 12% of their mean), and most where the defect rearranges the film widely. Nine more had saddles whose filled level lay over r²SCAN's conduction edge or within 0.3 eV of it, and at least four of those ionised. Even with their electrons kept at the defect, the nine fell by 25% on average (17% in HSE06 at those structures), and two by over 75%. ", "lab_check": "Nothing that this method gives for defects in this film has been checked against measurements. Against six measured amorphous oxides with Sn or Mg, HSE06's gaps were on average 31% too narrow, and HISS's and DD-PBE0's 12 and 15% off (root mean squares). What follows is of the same method in oxides of In, Ga and Zn alone. We found no measured barrier or rate that is known to be this defect's, so these values are unchecked. Models of films' anneals and transistors' drift that were built on like calculations have missed their tests against measurements.", "cell": {"atoms": "In50 Y10 O90", "side_Å": 12.64, "film's_density_g/cm³": 6.63}, "site": "cell 5, site 71 (In4), an O that was chosen at random, apart from its cell's others, but its defect then led to a lower form of the cell, in which it needn't be a typical one", "charges": [{"charge": "+2", "start": {"vacant_O_site_in_the_perfect_film,_which_isn't_the_chosen_one": {"its_metals_(and_how_many_O_each_has)": "In at 2.17 Å (6 O), In at 2.18 Å (6 O), Y at 2.23 Å (7 O), In at 2.23 Å (5 O)", "Bader_charge_e": -1.34, "electron's_potential_energy_over_the_mean_at_O_eV": 0.41}}, "search": "18 relaxations at neighbouring places, 38 NEBs and 35 saddles", "hops": [{"hop": "the vacancy moves", "saddles_on_the_way": 2, "at_the_highest": "a rearrangement on the way", "film's_change": {"furthest_move": "O by 1.61 Å", "move_over_0.5_Å": "4 O", "bonds_broken": "4 In–O", "bonds_made": "4 In–O and 1 Y–O"}, "saddle": {"its_unstable_mode_moves_most": "O", "moving_O's_metals": "In at 2.19 Å (6 O), In at 2.19 Å (6 O), In at 2.23 Å (6 O)", "atoms_within_3.5_Å_of_the_moving_O_xyz": "O 0.00 0.00 0.00; In -0.94 0.75 -1.83; In 0.43 -1.99 0.80; In 0.57 1.14 1.83; O -1.63 1.13 1.74; O 1.83 -0.69 1.87; In 1.93 -0.12 -1.94; In -2.60 -0.52 0.89; O 1.71 -2.10 -0.96; O 0.05 -0.83 -2.78; O -1.66 -2.49 0.49; O -2.75 -0.38 -1.31; O 1.08 1.92 -2.23; O 1.24 2.89 0.74; O -1.49 2.70 -1.04; O 3.30 0.68 -0.55", "imaginary_wavenumber_cm⁻¹": 68}, "end": {"metals_about_the_emptied_site": "In4"}, "end_over_the_start_eV": {"r²SCAN": 0.66, "HSE06": 0.58, "DD-PBE0": 0.59, "HISS": 0.57, "HSE06, relaxed": 0.57}, "barrier_eV": {"r²SCAN": 0.81, "HSE06": 0.72, "DD-PBE0": 0.73, "HISS": 0.68, "HSE06, relaxed": 0.72}, "barrier's_range_across_methods": {"eV": 0.13, "percent_of_their_mean": 18}, "zero-point_change_eV": 0.04, "rates": {"100 °C": {"prefactor_THz": 0.31, "log10_of_the_rate_per_second": {"r²SCAN": 0.5, "HSE06": 1.7, "DD-PBE0": 1.6, "HISS": 2.3, "HSE06, relaxed": 1.7}, "range_in_decades": 1.8}, "250 °C": {"prefactor_THz": 0.37, "log10_of_the_rate_per_second": {"r²SCAN": 3.7, "HSE06": 4.6, "DD-PBE0": 4.5, "HISS": 5.0, "HSE06, relaxed": 4.6}, "range_in_decades": 1.3}, "400 °C": {"prefactor_THz": 0.4, "log10_of_the_rate_per_second": {"r²SCAN": 5.5, "HSE06": 6.2, "DD-PBE0": 6.1, "HISS": 6.5, "HSE06, relaxed": 6.2}, "range_in_decades": 1.0}}}, {"hop": "the vacancy moves", "saddles_on_the_way": 5, "film's_change": {"furthest_move": "O by 2.13 Å", "move_over_0.5_Å": "14 O and 5 In", "bonds_broken": "9 In–O and 2 Y–O", "bonds_made": "9 In–O and 2 Y–O"}, "saddle": {"its_unstable_mode_moves_most": "O", "moving_O's_metals": "In at 2.06 Å (6 O), In at 2.06 Å (5 O), In at 2.27 Å (5 O)", "atoms_within_3.5_Å_of_the_moving_O_xyz": "O 0.00 0.00 0.00; In -0.93 1.83 -0.13; In 1.23 -1.43 0.82; In -0.20 -0.77 -2.12; O -1.16 1.07 -2.18; O 1.61 -1.62 -1.53; O 0.16 -1.09 2.72; O -1.51 1.73 2.03; O -1.46 -2.37 -1.43; Y -1.91 -2.45 1.01; O 3.20 -0.78 0.67; O 0.27 -3.25 0.82; In 2.85 1.29 1.40", "imaginary_wavenumber_cm⁻¹": 71}, "end": {"metals_about_the_emptied_site": "In4"}, "end_over_the_start_eV": {"r²SCAN": -0.31, "HSE06": -0.43, "DD-PBE0": -0.41, "HISS": -0.46, "HSE06, relaxed": -0.41}, "barrier_eV": {"r²SCAN": 0.84, "HSE06": 0.77, "DD-PBE0": 0.77, "HISS": 0.73, "HSE06, relaxed": 0.71}, "barrier's_range_across_methods": {"eV": 0.13, "percent_of_their_mean": 17}, "zero-point_change_eV": 0.03, "rates": {"100 °C": {"prefactor_THz": 0.77, "log10_of_the_rate_per_second": {"r²SCAN": 0.6, "HSE06": 1.6, "DD-PBE0": 1.4, "HISS": 2.0, "HSE06, relaxed": 2.3}, "range_in_decades": 1.7}, "250 °C": {"prefactor_THz": 0.89, "log10_of_the_rate_per_second": {"r²SCAN": 3.9, "HSE06": 4.6, "DD-PBE0": 4.5, "HISS": 4.9, "HSE06, relaxed": 5.1}, "range_in_decades": 1.2}, "400 °C": {"prefactor_THz": 0.95, "log10_of_the_rate_per_second": {"r²SCAN": 5.7, "HSE06": 6.2, "DD-PBE0": 6.2, "HISS": 6.5, "HSE06, relaxed": 6.7}, "range_in_decades": 1.0}}}, {"hop": "the vacancy moves", "saddles_on_the_way": 3, "film's_change": {"furthest_move": "O by 2.43 Å", "move_over_0.5_Å": "3 O and 1 In", "bonds_broken": "6 In–O", "bonds_made": "5 In–O and 1 Y–O"}, "saddle": {"its_unstable_mode_moves_most": "O", "moving_O's_metals": "In at 2.11 Å (6 O), In at 2.13 Å (6 O), In at 2.34 Å (6 O)", "atoms_within_3.5_Å_of_the_moving_O_xyz": "O 0.00 0.00 0.00; In -1.62 1.04 0.84; In 0.14 -1.11 -1.82; In 1.83 -0.69 1.29; O 2.34 1.16 0.44; O 1.69 -2.13 -0.37; In 1.68 1.70 -1.42; O -2.52 -1.09 0.49; In -1.08 -2.02 1.75; O -0.95 -0.08 2.85; O -1.64 -0.08 -2.57; O -0.51 2.87 1.11; O 2.03 -0.27 -2.38; O 1.00 -2.43 2.19; In 1.59 2.49 1.87", "imaginary_wavenumber_cm⁻¹": 109}, "end": {"metals_about_the_emptied_site": "In3Y"}, "end_over_the_start_eV": {"r²SCAN": 0.38, "HSE06": 0.2, "DD-PBE0": 0.21, "HISS": 0.09, "HSE06, relaxed": 0.15}, "barrier_eV": {"r²SCAN": 0.93, "HSE06": 0.9, "DD-PBE0": 0.9, "HISS": 0.87, "HSE06, relaxed": 0.9}, "barrier's_range_across_methods": {"eV": 0.06, "percent_of_their_mean": 6}, "zero-point_change_eV": 0.03, "other_saddles_that_slow_it": [{"over_r²SCAN's_highest_eV": {"r²SCAN": -0.08, "HSE06": -0.09, "DD-PBE0": -0.09, "HISS": -0.11}, "imaginary_wavenumber_cm⁻¹": 77, "zero-point_change_eV": 0.04, "prefactor_THz": {"100 °C": 0.077, "250 °C": 0.093, "400 °C": 0.1}}], "rates": {"100 °C": {"prefactor_THz": 0.2, "log10_of_the_rate_per_second": {"r²SCAN": -1.3, "HSE06": -0.9, "DD-PBE0": -0.9, "HISS": -0.5, "HSE06, relaxed": -0.9}, "range_in_decades": 0.8}, "250 °C": {"prefactor_THz": 0.23, "log10_of_the_rate_per_second": {"r²SCAN": 2.3, "HSE06": 2.6, "DD-PBE0": 2.6, "HISS": 2.9, "HSE06, relaxed": 2.6}, "range_in_decades": 0.6}, "400 °C": {"prefactor_THz": 0.25, "log10_of_the_rate_per_second": {"r²SCAN": 4.2, "HSE06": 4.5, "DD-PBE0": 4.5, "HISS": 4.8, "HSE06, relaxed": 4.5}, "range_in_decades": 0.5}}, "notes": ["Its rates count the other saddle given too, while the barrier and the prefactor beside them are those of r²SCAN's highest alone. A height over it is from single points at both saddles, as the search left them, with spin tested only at a narrow gap. Relaxed HSE06 takes HSE06's."]}]}, {"charge": "0", "start": {"vacant_O_site_in_the_perfect_film": {"its_metals_(and_how_many_O_each_has)": "In at 2.06 Å (6 O), In at 2.11 Å (6 O), In at 2.22 Å (6 O), In at 2.39 Å (6 O)", "Bader_charge_e": -1.3, "electron's_potential_energy_over_the_mean_at_O_eV": 0.04}, "trapped_electrons": {"of_the_highest_filled_level": "In with 3 O has 25% (and gains 0.82 e), In with 5 O has 11% (and gains 0.32 e)", "closest_of_those_metals": "In–In at 3.02 Å, against 3.99 in the perfect film"}}, "search": "13 relaxations at neighbouring places, 19 NEBs and 16 saddles", "ionising": "It can give electrons to the conduction band. In r²SCAN the lowest such way found has its top 0.17 eV over the start. That is only an upper bound, and has no rate, since the band lies well over its true edge at this k-point. That way is lower than any hop that was found at this charge, so in r²SCAN it would probably ionise first.", "hops": [{"hop": "the vacancy moves", "saddles_on_the_way": 2, "film's_change": {"furthest_move": "O by 2.97 Å", "move_over_0.5_Å": "5 O and 1 In", "bonds_broken": "6 In–O and 1 Y–O", "bonds_made": "4 In–O and 1 Y–O"}, "saddle": {"its_unstable_mode_moves_most": "O", "moving_O's_metals": "In at 2.01 Å (5 O), In at 2.05 Å (5 O), In at 2.14 Å (6 O)", "atoms_within_3.5_Å_of_the_moving_O_xyz": "O 0.00 0.00 0.00; In 0.41 1.62 1.12; In -1.21 -1.52 0.66; In 0.67 0.09 -2.03; O 1.19 2.06 -0.87; O -0.89 -1.67 -1.88; In 1.46 -2.60 0.57; O -3.02 -0.59 -0.09; O 0.34 0.67 3.01; O -2.05 -1.01 2.63", "imaginary_wavenumber_cm⁻¹": 138}, "end": {"trapped_electrons": {"of_the_highest_filled_level": "In with 4 O has 22% (and gains 0.68 e), In with 5 O has 15% (and gains 0.43 e)", "closest_of_those_metals": "In–In at 2.98 Å, against 3.55 in the perfect film"}, "metals_about_the_emptied_site": "In4"}, "end_over_the_start_eV": {"r²SCAN": 0.04, "HSE06": -0.07, "DD-PBE0": -0.06, "HISS": -0.21, "HSE06, relaxed": -0.11}, "barrier_eV": {"r²SCAN": 1.24, "HSE06": 1.12, "DD-PBE0": 1.15, "HISS": 1.06, "HSE06, relaxed": 1.13}, "barrier's_range_across_methods": {"eV": 0.18, "percent_of_their_mean": 16}, "zero-point_change_eV": 0.05, "rates": {"100 °C": {"prefactor_THz": 0.4, "log10_of_the_rate_per_second": {"HSE06": -3.6, "DD-PBE0": -3.9, "HISS": -2.7, "HSE06, relaxed": -3.6}, "range_in_decades": 1.2}, "250 °C": {"prefactor_THz": 0.51, "log10_of_the_rate_per_second": {"HSE06": 0.9, "DD-PBE0": 0.7, "HISS": 1.5, "HSE06, relaxed": 0.8}, "range_in_decades": 0.9}, "400 °C": {"prefactor_THz": 0.57, "log10_of_the_rate_per_second": {"HSE06": 3.3, "DD-PBE0": 3.2, "HISS": 3.8, "HSE06, relaxed": 3.3}, "range_in_decades": 0.7}}, "notes": ["At the saddle, in r²SCAN, the highest filled level lies over the conduction edge or within 0.3 eV of it, so in a larger cell the band may take its electrons."]}], "notes": ["The search went on past any minimum in which its electrons stayed on the same two metals, or in the same lone pair of a Sn, Sb or Ge, and counted that as its own site."]}], "note_on_the_runs": "A run of rough relaxations has up to four, with the time of all and the steps of the longest.", "run_times": ["rough r²SCAN relaxations of a search, in our DFT code, 33 runs (149 atoms): 77 to 1,599 s each on 4 vCPUs (AMD EPYC, AMD EPYC 9755, Intel Xeon).", "rough r²SCAN bands, with their saddles and descents, in our DFT code, 182 runs (149 atoms): 129 to 4,370 s each on 4 vCPUs (AMD EPYC, AMD EPYC 9755, Intel Xeon).", "r²SCAN saddle search and single point, in our DFT code, 4 runs (149 atoms): 381 to 667 s each on 8 vCPUs (Intel Xeon).", "single points in HSE06, DD-PBE0, HISS, with the search for lower states, in our DFT code, 8 runs (149 atoms): 40 to 130 s each on one H100.", "HSE06 saddle search and single point, in our DFT code, 4 runs (149 atoms): 29 to 63 s each on one H100.", "r²SCAN relaxation and single point, in our DFT code, 5 runs (149 atoms): 274 to 485 s each on 8 vCPUs (Intel Xeon).", "HSE06 relaxation and single point, in our DFT code, 4 runs (149 atoms): 21 to 28 s each on one H100.", "the whole cell's rough r²SCAN force constants, by finite differences, in our DFT code, 7 runs (149 atoms): 147 to 223 s each on one H100.", "single points in r²SCAN, HSE06, DD-PBE0, HISS, with the search for lower states, in our DFT code, 2 runs (149 atoms): 42 s each on one H100."]}